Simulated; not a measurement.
{"film": "amorphous In–Ga–Zn oxide (In:Ga:Zn = 3:2:1)", "defect": "one added O", "series": "Added O atoms in amorphous In–Ga–Zn oxide (In:Ga:Zn = 3:2:1), from site to site", "method": "Plane-wave PAW DFT in our DFT code, at the one k-point (¼, ¼, ¼) and at the film's own fixed lattice. r²SCAN found the structures, with the middle of a smooth cutoff at 330 eV in the searches and then at 540 eV. HSE06, DD-PBE0 and HISS are single points at those structures, at 510 eV. DD-PBE0 has 1/ε∞ = 0.267 of exact exchange, by the film's calculated ε∞, and HISS is a double range-separated hybrid. An even number of electrons was relaxed without spin, and then tested for a lower magnetic state in r²SCAN, but in the hybrids only at a peroxide's saddles with a narrow gap. \"HSE06, relaxed\" is no single point, but has each structure converged again in HSE06. At each charge DFT relaxed starting structures about the site. Where a first round of those gave a form of the wanted sort, with an even number of electrons, a learned potential proposed more. The lowest form of that sort was taken, which needn't be the lowest in the cell. Where hops were searched, it then settled, step by step, into any lower minimum that it reaches with its charge kept, either over less than 0.2 eV or, if that minimum is no hop away, by a way no higher than its lowest hop. The film wasn't annealed about it. At −2 the added O is an oxide ion like the rest, and is taken to be the one that is left over when all O are matched to the perfect film's sites by the least movement. At 0 two O are bonded, as a peroxide. The first starts lay within about 3.5 Å of the chosen O, and were followed wherever they relaxed to. The charge −1, which has one hole within 4.2 Å of the added O, was searched from their forms. A single hole counts as trapped if two atoms have at least 0.45 of its spin in r²SCAN, by Hirshfeld's moments. r²SCAN tends to spread a hole, and to distort the film too little about it. It may find none where a hybrid would, and the hybrids' single points may bind one too weakly. That, or a missed form, would make the correlation energy U too low. So a hole was also relaxed in HSE06 directly, with the metals pushed back from one O near the defect, and the spin set there. It began from r²SCAN's lowest minimum, or from the form with no hole, and r²SCAN's starts may include its result. In \"HSE06, relaxed\", levels and comparisons between sites take the lower of the two forms, unless that hole went over 4.2 Å away. Where it's over 0.1 eV the lower, those comparisons leave out the other methods' values that involve this charge, as a film's means always do. They leave out those values in every method where HSE06's hole didn't stay at the defect, and r²SCAN's lies over 0.2 eV above one that spread or went elsewhere. A hop moves the defect by over 1.5 Å, or changes which anions are bonded to each other. It keeps its charge all the way, and in r²SCAN has a barrier back of at least 0.15 eV. Ways on which the charge leaves for a band weren't aimed at, and don't count. An oxide ion often moves by pushing on the next, so any O within 3 Å of it may make that move. But where the spare's own place moves no more than 1.5 Å, it's called a rearrangement, and isn't ranked among the ion's hops. A peroxide's paths were searched without spin, so a lower one on which its two holes part would be missed. A hop's barrier is r²SCAN's highest saddle over the start, with no zero-point energy or correction for images. Where it has several, those within 0.1 eV of that one were tested too, and some lower ones, as where its prefactor is large. So was every saddle at which a peroxide's bond is over 1.6 Å long, or shared with a third O, as the hybrids raise those. Its rate adds the waiting time over any of them that lengthens the wait by a quarter or more in some method. An untested one may still be the slowest. A rate is along that one way, and counts no time in any minimum but the start. A hop's end may fall further. A single hop may be undone, so these aren't the activation energies of diffusion. Climbing-image nudged elastic bands (NEBs) ran towards the likeliest neighbouring minima. A saddle was sought at each hump, and any that converged was relaxed down both sides, until saddles, or NEBs with no hump, joined the two ends, or a few rounds had run. The lowest hops found are given, with each sort of end in turn. Rates are from harmonic transition-state theory with quantum modes and no thermal expansion, times Skodje and Truhlar's tunnelling factor for a parabolic barrier. A prefactor is one saddle's rate divided by exp(−barrier/kT), so it includes the zero-point energy, which the barrier leaves out. Every method's rate has r²SCAN's prefactor, in which any other mode within 15 cm⁻¹ of zero counts as 15. The modes are the whole cell's, at the lower cutoff. Structures and charges are r²SCAN's. A way that was still unjoined after a few rounds of NEBs was dropped, unless those put it under every joined hop, in which case more were run. In, Ga and Zn count as bonded to O, F or N within 2.65, 2.35 and 2.5 Å, and to Cl within 0.35 more. Two anions are bonded within 2.1 Å, or 2.3 with Cl. A metal's count of O leaves out an added O₂. Its bond to O is broken or made if it passes that length by 0.15 Å on both sides.", "film's_making": "The film is modelled by 8 cubic, periodic and stoichiometric cells of 174 atoms, with no surface and no hydrogen of their own. A learned potential cooled each from a melt, at 10 K/ps from 1,900 to 700 K, at no pressure. r²SCAN relaxed the cells to zero pressure, though a cube keeps a shear stress of about 1 GPa, and aged them: it put a vacancy (neutral, and +2) or a proton at each O, or a hydride beside each metal atom, relaxed, undid that and relaxed again, and kept any form that was over 0.04 eV lower with no O–O or metal–metal bond. A wider search can still find lower ones. A sputtered or ALD film isn't made so, and its structure may differ.", "known_errors": "At 14 sites of seven such defects in two compositions, r²SCAN's search was repeated with about twice the starts and paths. Two, of F and Cl in an O's place, found lower starts and hadn't ended. Of the others' 14 lowest barriers, eight stayed within 0.05 eV, and six fell, by 3 to 23%, so a lower hop is often missed. Converged again in cells four times as large, in r²SCAN at the lower cutoff, 13 barriers moved by 0.06 eV (root mean square; 4% of their mean), and one of them by about 20%. Another, which moves 26 atoms, didn't converge there. At the same structures, 94 r²SCAN barriers, none of them O₂'s, differed in VASP by 0.05 eV (root mean square; 4% of their mean), and the oxide ion's by 9%. Against the RPA at the same structures, 131 barriers of F, Cl, N₂ and the oxide ion differed by 8% in r²SCAN, 4% in HSE06, 5% in DD-PBE0 and 14% in HISS (root mean squares, over their mean of 1.3 eV). But 31 of a peroxide were on average 5% under the RPA's in r²SCAN, and 28% over it in HSE06, 33% in DD-PBE0 and 55% in HISS. These defects' prefactors weren't tested, and nor was the harmonic approximation.", "lab_check": "We know of no measured barrier or rate that is surely this defect's, so these values are unchecked.", "cell": {"atoms": "In36 Ga24 Zn12 O102", "side_Å": 13.09, "film's_density_g/cm³": 6.15}, "site": "cell 6, site 108, an O that was chosen at random, apart from its cell's others", "charges": [{"charge": "−2", "start": {"it_is": "an oxide ion", "its_anions": [{"atom": "O", "its_metals_(and_how_many_O_each_has)": "Zn at 1.98 Å (5 O), In at 2.08 Å (5 O), In at 2.17 Å (6 O)", "Bader_charge_e": -1.29}]}, "other_charges'_lowest_forms,_with_electrons_at_the_conduction_edge": {"0": {"away_Å": 7.2, "over_this_start,_with_that_move_but_no_barrier_eV": {"r²SCAN": 1.55, "HSE06": 1.72, "DD-PBE0": 2.45, "HISS": 2.47, "HSE06, relaxed": 1.8}}, "−1": {"away_Å": 0.1, "over_this_start,_with_that_move_but_no_barrier_eV": {"r²SCAN": 0.87, "HSE06": 1.52, "DD-PBE0": 1.95, "HISS": 2.19, "HSE06, relaxed": 1.48}}}, "search": "64 relaxations at neighbouring places, 32 NEBs and 30 saddles, some of which may be the same", "hops": [{"hop": "the spare oxide ion moves on", "the_spare's_place_moves,_whichever_O_takes_it,_by_Å": 3.74, "saddles_on_the_way": 2, "film's_change": {"furthest_move": "O by 1.74 Å", "move_over_0.5_Å": "3 O, 1 Ga and 1 In", "bonds_broken": "2 In–O and 1 Ga–O", "bonds_made": "3 In–O and 1 Ga–O"}, "saddle": {"its_unstable_mode_moves_most": "O", "moving_O's_metals": "In at 2.06 Å (6 O), In at 2.08 Å (6 O)", "atoms_within_3.5_Å_of_the_moving_O_xyz": "O 0.00 0.00 0.00; In -0.84 -1.36 -1.30; In 1.84 0.94 0.23; O -2.37 0.04 -1.22; In -2.60 -0.02 0.99; O 1.02 1.67 2.03; O 2.66 -1.19 0.57; O -1.39 -0.54 2.57; O -1.95 -2.26 0.52; Ga 1.56 -2.61 0.42; O 0.99 -2.59 -1.31; O 2.39 0.68 -1.86; O -0.41 3.09 -0.39; In -1.84 2.04 -1.54; Ga -0.18 0.76 3.09; O 0.10 -0.64 -3.17; O 0.63 -2.77 2.00", "imaginary_wavenumber_cm⁻¹": 45}, "end": {"it_is": "an oxide ion", "its_anions": [{"atom": "O", "its_metals_(and_how_many_O_each_has)": "Ga at 1.91 Å (4 O), In at 2.11 Å (6 O), In at 2.18 Å (6 O)", "Bader_charge_e": -1.32}]}, "end_over_the_start_eV": {"r²SCAN": 0.06, "HSE06": 0.05, "DD-PBE0": 0.05, "HISS": 0.1, "HSE06, relaxed": 0.04}, "barrier_eV": {"r²SCAN": 0.4, "HSE06": 0.44, "DD-PBE0": 0.44, "HISS": 0.53, "HSE06, relaxed": 0.43}, "barrier's_range_across_methods": {"eV": 0.13, "percent_of_their_mean": 28}, "zero-point_change_eV": -0.01, "rates": {"100 °C": {"prefactor_THz": 4.5, "log10_of_the_rate_per_second": {"r²SCAN": 7.2, "HSE06": 6.8, "DD-PBE0": 6.7, "HISS": 5.5, "HSE06, relaxed": 6.8}, "range_in_decades": 1.7}, "250 °C": {"prefactor_THz": 4.2, "log10_of_the_rate_per_second": {"r²SCAN": 8.7, "HSE06": 8.4, "DD-PBE0": 8.3, "HISS": 7.5, "HSE06, relaxed": 8.5}, "range_in_decades": 1.2}, "400 °C": {"prefactor_THz": 4.1, "log10_of_the_rate_per_second": {"r²SCAN": 9.6, "HSE06": 9.4, "DD-PBE0": 9.3, "HISS": 8.6, "HSE06, relaxed": 9.4}, "range_in_decades": 0.9}}}, {"hop": "the spare oxide ion moves on", "the_spare's_place_moves,_whichever_O_takes_it,_by_Å": 3.64, "saddles_on_the_way": 3, "film's_change": {"furthest_move": "O by 1.67 Å", "move_over_0.5_Å": "12 O, 3 Zn, 2 Ga and 2 In", "bonds_broken": "5 In–O, 5 Ga–O and 4 Zn–O", "bonds_made": "7 In–O, 1 Ga–O and 3 Zn–O"}, "saddle": {"its_unstable_mode_moves_most": "Zn", "moving_O's_metals": "Ga at 1.86 Å (4 O), Ga at 2.06 Å (5 O), In at 2.09 Å (5 O)", "atoms_within_3.5_Å_of_the_moving_O_xyz": "O 0.00 0.00 0.00; Ga -0.20 0.54 -1.77; Ga -1.01 -1.69 0.61; In 1.92 0.41 0.73; Zn -2.07 1.40 0.59; O -2.35 -0.38 1.00; O 0.83 -0.77 -2.58; O -0.04 -2.85 -0.72; O -1.96 0.27 -2.18; O 0.80 0.50 2.80; O 0.49 2.23 -2.05; O 2.35 -1.39 1.65; O 2.95 0.67 -1.12; O -0.55 -2.35 2.29", "imaginary_wavenumber_cm⁻¹": 57}, "end": {"it_is": "an oxide ion", "its_anions": [{"atom": "O", "its_metals_(and_how_many_O_each_has)": "Ga at 1.81 Å (4 O), Zn at 1.88 Å (4 O), Zn at 1.89 Å (4 O)", "Bader_charge_e": -1.28}]}, "end_over_the_start_eV": {"r²SCAN": 0.77, "HSE06": 0.59, "DD-PBE0": 0.57, "HISS": 0.39}, "barrier_eV": {"r²SCAN": 0.96, "HSE06": 0.88, "DD-PBE0": 0.87, "HISS": 0.83, "HSE06, relaxed": 0.89}, "barrier's_range_across_methods": {"eV": 0.13, "percent_of_their_mean": 14}, "zero-point_change_eV": 0.03, "rates": {"100 °C": {"prefactor_THz": 2.1, "log10_of_the_rate_per_second": {"r²SCAN": -0.6, "HSE06": 0.4, "DD-PBE0": 0.5, "HISS": 1.1, "HSE06, relaxed": 0.4}, "range_in_decades": 1.7}, "250 °C": {"prefactor_THz": 2.5, "log10_of_the_rate_per_second": {"r²SCAN": 3.2, "HSE06": 3.9, "DD-PBE0": 4.0, "HISS": 4.4, "HSE06, relaxed": 3.9}, "range_in_decades": 1.2}, "400 °C": {"prefactor_THz": 2.8, "log10_of_the_rate_per_second": {"r²SCAN": 5.3, "HSE06": 5.9, "DD-PBE0": 5.9, "HISS": 6.2, "HSE06, relaxed": 5.8}, "range_in_decades": 1.0}}, "notes": ["At the end, relaxing in HSE06 led to another structure, with a move of 0.5 Å, so that has no value.", "Much of the cell rearranges on the way, so its barrier and prefactor may depend strongly on the cell's size."]}], "barriers_of_the_other_hops_that_were_found,_in_r²SCAN_at_the_lower_cutoff_eV": [1.05, 1.25, 1.33, 1.44], "notes": ["While its hops were searched, it settled 0.21 eV under the first search's lowest form, in r²SCAN, and they start from there."]}, {"charge": "0", "start": {"it_is": "a peroxide ion", "bonds": ["O–O at 1.470 Å"], "its_anions": [{"atom": "O", "its_metals_(and_how_many_O_each_has)": "Ga at 1.88 Å (4 O), In at 2.26 Å (6 O)", "Bader_charge_e": -0.72}, {"atom": "O", "its_metals_(and_how_many_O_each_has)": "In at 2.10 Å (5 O), In at 2.24 Å (6 O)", "Bader_charge_e": -0.68}]}, "other_charges'_lowest_forms,_with_electrons_at_the_conduction_edge": {"−1": {"away_Å": 7.2, "over_this_start,_with_that_move_but_no_barrier_eV": {"r²SCAN": -0.67, "HSE06": -0.2, "DD-PBE0": -0.51, "HISS": -0.28, "HSE06, relaxed": -0.32}}, "−2": {"away_Å": 7.2, "over_this_start,_with_that_move_but_no_barrier_eV": {"r²SCAN": -1.55, "HSE06": -1.72, "DD-PBE0": -2.45, "HISS": -2.47, "HSE06, relaxed": -1.8}}}, "search": "36 relaxations at neighbouring places, 9 NEBs and 14 saddles, some of which may be the same", "hops": [{"hop": "the O–O bond passes to another pair of O", "saddles_on_the_way": 1, "film's_change": {"furthest_move": "O by 1.29 Å", "move_over_0.5_Å": "2 O and 1 In", "bonds_broken": "2 In–O", "bonds_made": "3 In–O"}, "saddle": {"its_unstable_mode_moves_most": "O", "bonds": ["O–O at 1.881 Å", "O–O at 1.989 Å"], "its_anions": [{"atom": "O", "its_metals_(and_how_many_O_each_has)": "Ga at 1.85 Å (4 O), Zn at 1.98 Å (4 O), In at 2.27 Å (6 O)", "Bader_charge_e": -1.01}, {"atom": "O", "its_metals_(and_how_many_O_each_has)": "Ga at 1.84 Å (4 O), In at 2.22 Å (6 O), In at 2.29 Å (6 O)", "Bader_charge_e": -1.07}, {"atom": "O", "its_metals_(and_how_many_O_each_has)": "In at 2.13 Å (6 O), In at 2.14 Å (6 O)", "Bader_charge_e": -0.67}], "moving_O's_metals": "In at 2.13 Å (6 O), In at 2.14 Å (6 O)", "atoms_within_3.5_Å_of_the_moving_O_xyz": "O 0.00 0.00 0.00; O -1.35 0.93 -0.92; O 1.38 -0.82 1.18; In -0.15 2.01 0.67; In -0.54 -1.96 0.65; Ga -0.97 0.13 -2.54; O 2.51 0.16 -1.46; Zn -2.90 0.34 0.16; Ga 2.81 -0.90 0.03; O -1.98 1.30 1.79; O -1.19 -1.70 -2.27; O -2.70 -1.54 0.49; O 1.92 2.48 0.39; O -0.64 -1.29 2.89; O 0.55 1.85 2.62; O 0.60 -3.32 -0.44", "imaginary_wavenumber_cm⁻¹": 280}, "end": {"it_is": "a peroxide ion", "bonds": ["O–O at 1.518 Å"], "its_anions": [{"atom": "O", "its_metals_(and_how_many_O_each_has)": "Ga at 1.88 Å (4 O), Zn at 2.00 Å (4 O), In at 2.61 Å (6 O)", "Bader_charge_e": -0.74}, {"atom": "O", "its_metals_(and_how_many_O_each_has)": "In at 2.11 Å (6 O), In at 2.29 Å (6 O)", "Bader_charge_e": -0.68}]}, "end_over_the_start_eV": {"r²SCAN": 0.46, "HSE06": 0.52, "DD-PBE0": 0.53, "HISS": 0.6, "HSE06, relaxed": 0.51}, "barrier_eV": {"r²SCAN": 0.86, "HSE06": 1.26, "DD-PBE0": 1.31, "HISS": 1.6, "HSE06, relaxed": 1.25}, "barrier's_range_across_methods": {"eV": 0.74, "percent_of_their_mean": 59}, "zero-point_change_eV": -0.03, "rates": {"100 °C": {"prefactor_THz": 21.0, "log10_of_the_rate_per_second": {"r²SCAN": 1.7, "HSE06": -3.7, "DD-PBE0": -4.3, "HISS": -8.3, "HSE06, relaxed": -3.5}, "range_in_decades": 10.0}, "250 °C": {"prefactor_THz": 18.0, "log10_of_the_rate_per_second": {"r²SCAN": 5.0, "HSE06": 1.1, "DD-PBE0": 0.7, "HISS": -2.1, "HSE06, relaxed": 1.2}, "range_in_decades": 7.1}, "400 °C": {"prefactor_THz": 17.0, "log10_of_the_rate_per_second": {"r²SCAN": 6.8, "HSE06": 3.8, "DD-PBE0": 3.4, "HISS": 1.3, "HSE06, relaxed": 3.9}, "range_in_decades": 5.5}}}], "barriers_of_the_other_hops_that_were_found,_in_r²SCAN_at_the_lower_cutoff_eV": [1.55, 1.68, 1.73, 1.87, 1.87, 2.1, 2.2], "notes": ["r²SCAN's search also met a minimum 0.40 eV under the start, with the defect 3.2 Å away and 6 of the atoms moved by over 0.5 Å.", "In r²SCAN, HSE06, DD-PBE0, HISS and relaxed HSE06, another charge's lowest form lies under the top of every hop that was found, so it may sooner change its charge in a film that has free electrons. Doing so in place may take more."]}], "note_on_the_runs": "A run of rough relaxations has up to four, with the time of all and the steps of the longest.", "run_times": ["rough r²SCAN relaxations of a search, in our DFT code, 27 runs (175 atoms): 306 to 1,696 s each on 4 vCPUs (AMD EPYC, AMD EPYC 9755, Intel Xeon).", "rough r²SCAN bands, with their saddles and descents, in our DFT code, 41 runs (175 atoms): 333 to 5,306 s each on 4 vCPUs (AMD EPYC, AMD EPYC 9755, Intel Xeon).", "r²SCAN saddle search and single point, in our DFT code, 3 runs (175 atoms): 235 to 499 s each on 8 vCPUs (AMD EPYC, AMD EPYC 9755).", "single points in HSE06, DD-PBE0, HISS, with the search for lower states, in our DFT code, 6 runs (175 atoms): 39 to 46 s each on one H100.", "HSE06 saddle search and single point, in our DFT code, 3 runs (175 atoms): 30 to 40 s each on one H100.", "r²SCAN relaxation and single point, in our DFT code, 3 runs (175 atoms): 216 to 383 s each on 8 vCPUs (AMD EPYC, Intel Xeon).", "HSE06 relaxation and single point, in our DFT code, 3 runs (175 atoms): 23 to 24 s each on one H100.", "the whole cell's rough r²SCAN force constants, by finite differences, in our DFT code, 6 runs (175 atoms): 188 to 234 s each on one H100.", "single points in r²SCAN, HSE06, DD-PBE0, HISS, with the search for lower states, in our DFT code, 2 runs (175 atoms): 41 to 52 s each on one H100."]}